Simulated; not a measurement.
{"formula": "Rb2HfGe3O9", "space_group": "P6_3/m", "property": "effective masses", "method": {"name": "r²SCAN without spin–orbit coupling or phonons, as the bare bands' conductivity masses, averaged over each edge's carriers at 300 K", "program": "The DFT code and BoltzTraP2 26.3.1", "known_error": "We have no test on bands as narrow as its holes', whose masses depend strongly on the functional, and whose real carriers often hop as small polarons, while in our tests the electrons' masses of 12 semiconductors were 8% off HSE06's."}, "notes": ["A carrier's mass is the harmonic mean over directions.", "The distance to the next band is the least at one k-point, among the states within 0.1 eV of the edge.", "The remaining notes are on the crystal's structure and ground state.", "The gap in r²SCAN is typically 20 to 30% too narrow, by our tests."], "values": {"electron_mass_mₑ": 0.45, "electron_masses_by_direction_mₑ": {"in the ab plane": 0.48, "along c": 0.4}, "electron_density_of_states_mass_mₑ": 0.45, "effective_density_of_conduction_states_at_300_K_per_cm3": 7.5e+18, "conduction_bottom_at": "Γ", "distance_to_the_next_conduction_band_eV": 1.31, "hole_mass_mₑ": 6.0, "hole_masses_by_direction_mₑ": {"in the ab plane": 10, "along c": 3.2}, "hole_density_of_states_mass_mₑ": 11, "effective_density_of_valence_states_at_300_K_per_cm3": 9.4e+20, "valence_top_at": "M", "distance_to_the_next_valence_band_eV": 0.0}, "structure": {"cell": {"a": 7.193, "c": 10.639}, "sites": [["Rb", "4f", "1/3", "2/3", 0.057], ["Hf", "2b", 0, 0, 0], ["Ge", "6h", 0.3753, 0.1271, 0.25], ["O", "6h", 0.4807, 0.4081, 0.25], ["O", "12i", 0.0167, 0.7716, 0.6108]], "relaxed_in": "r²SCAN", "starting_structure": "a guess, made by putting other elements into another crystal's structure, and relaxing or resizing it with learned potentials"}, "ground_state": {"method": "r²SCAN", "program": "dft", "energy_above_hull_meV_per_atom": 0, "magnetic_order": "none"}, "run_times": {"this_property": ["r²SCAN single point with band energies, 5 runs (30 atoms, 48 k-points): from 19 s (bands at 24 k-points) to 1.7 min (bands at 320 k-points) on 16 vCPUs (Intel Xeon), summing to 5.2 min.", "BoltzTraP2, band interpolation and Boltzmann transport (30 atoms, 11 bands, 239 irreducible k-points): 4 s on 4 vCPUs (AMD EPYC).", "Together these used 84 vCPU-minutes."]}}